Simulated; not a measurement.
{"material": "F-43m GaAs(110) on F-43m ErNiSb(110)", "family": "junctions of semiconductors and insulators", "design": {"substrate": "ErNiSb", "film": "GaAs", "fit": 1}, "method": "One abrupt interface between two stoichiometric slabs in vacuum, at 0 K, with the film strained to the substrate. Indices are on the axes of each space group's standard setting. Each crystal was relaxed beforehand in r²SCAN+rVV10 in VASP. The learned potential PET-MAD ranked its faces and endings, and with D3 chose the arrangement, and but for magnetic metals and some other magnets set the film's thinning and inner displacements and each slab's far face, which DFT holds as they are. r²SCAN+rVV10 in our DFT code (PAW, 480 eV, dipole correction) relaxed up to 6 Å on each side of the interface, and the same atoms of each slab alone, for up to three pairs of endings. The values are those of the pair with the highest work of separation less the cost of its two cuts, which is the potential's less what the bare slabs gain in DFT. Band edges are those of the unstrained bulk crystals in HSE06, plus any spin–orbit shift from r²SCAN in VASP, lined up by the atoms' potentials in each slab's middle, and followed to the interface along any field there.", "check_against_measurements": {"summary": "The valence offsets were compared with published measurements on 103 pairs, whatever face was measured, and the conduction offsets on 40, many of them derived from measured gaps. They were 0.91 and 0.93 eV off (root mean square). Half of the valence offsets were within 0.38 eV, but 19 missed by over 1 eV, and the worst by 3.9 eV. Sorted afterwards, those with a face that is said to be made neutral by a partly filled plane, or with a warning of a field, did no better than predicting no change, and those with a gap of over 6 eV were about 1.2 eV off. The work and the dipole are unchecked. About a fifth of the library was added after this comparison: most of its magnets, ordered alloys and semimetals, every crystal of over 24 atoms, and those with Pr, Nd or a noble gas.", "properties": {"valence offset": {"bar": "missed, with a mean error in a change of 0.92 eV, against a bar of 0.35 and 1.76 for predicting no change", "least_change_taken_as_resolved": "0.95 eV"}, "conduction offset": {"bar": "missed, with a mean error in a change of 0.70 eV, against a bar of 0.35 and 1.42 for predicting no change", "least_change_taken_as_resolved": "0.95 eV"}}}, "known_limit": "Where our DFT code holds a lanthanide's 4f shell in the core, it uses pslibrary's PAW files with an added f projector. That projector was set by agreement with VASP, so a repeat in VASP isn't wholly independent. Our DFT code often warns that a k-mesh, which is shifted off Γ, lacks the crystal's symmetry. For 107 bulk crystals with that warning, the HSE06 gaps were within 0.1 eV of VASP's. Its effect on the slabs is untested.", "warnings": ["The 4f electrons of Er are held in the core, as for a trivalent atom, by pslibrary's PAW files with an added f projector that was set by agreement with VASP.", "Nothing tests how far the two crystals would react in time, or whether this interface could be grown. Other faces, endings or oxygen contents can give very different values."], "caution": "Some of these results are doubtful; see the notes after them.", "substrate": {"formula": "ErNiSb", "space_group": "F-43m", "lattice_lengths_A": [6.252, 6.252, 6.252], "face": "(110)", "cells_in_the_ending": 1, "outer_planes_before_relaxing": "ErNiSb, ErNiSb at 2.2 Å", "on_the_relaxed_bare_face": "each element's outermost atom lies at a depth of 0.0 Å for Sb, 0.1 Å for Er and 0.3 Å for Ni", "hse06_gap_eV": 0.4, "r2scan_rvv10_gap_without_spin_orbit_coupling_eV": 0.38, "spin_orbit_coupling_included": true, "bare_ionisation_energy_eV": 3.89, "bare_electron_affinity_eV": 3.49}, "film": {"formula": "GaAs", "space_group": "F-43m", "lattice_lengths_A": [5.65, 5.65, 5.65], "face": "(110)", "cells_in_the_ending": 1, "outer_planes_before_relaxing": "GaAs, GaAs at 2.0 Å", "on_the_relaxed_bare_face": "each element's outermost atom lies at a depth of 0.0 Å for As and 0.7 Å for Ga", "note": "The lattice lengths are the unstrained crystal's, and the bare levels the strained film's.", "hse06_gap_eV": 1.31, "r2scan_rvv10_gap_without_spin_orbit_coupling_eV": 1.02, "spin_orbit_coupling_included": true, "bare_ionisation_energy_eV": 5.07, "bare_electron_affinity_eV": 3.77}, "fit": "4 cells of GaAs(110) on 3 of ErNiSb(110), with [1-10] along [1-1-2], in 82.9 Å² and 186 atoms; the film is strained by −4.2% and −4.2% in the plane and +2.7% along its normal", "values": {"valence_offset_eV": -0.28, "conduction_offset_eV": 0.63, "work_of_separation_J_per_m2": 1.39, "shortest_distance_across_A": 2.36, "interface_dipole_eV": 0.91, "alignment": "straddling (type I), with the lower conduction edge in ErNiSb and the higher valence edge in ErNiSb"}, "standard_errors": {}, "definitions": {"valence_offset_eV": "The film's valence edge less the substrate's.", "conduction_offset_eV": "The film's conduction edge less the substrate's.", "work_of_separation_J_per_m2": "The energy to part the interface into two relaxed slabs, with the film still strained.", "shortest_distance_across_A": "The shortest distance between an atom of the substrate and one of the film.", "interface_dipole_eV": "How far joining raises the film's levels against the substrate's, from where a common vacuum level puts them."}, "search": ["the learned potential PET-MAD, with D3's dispersion, relaxed 32 placings, and has a work of separation of 1.36 J/m² for this one", "ErNiSb ends, before relaxing and in one cell of its face, in ErNiSb, ErNiSb at 2.2 Å", "GaAs ends, before relaxing and in one cell of its face, in GaAs, GaAs at 2.0 Å", "the potential has no spin, and was given Y in place of Er"], "other_endings": [], "bonding": "shortest distance across 2.36 Å (Ga–Ni, the film's atom first); contacts within 1.17 times their covalent radii and 0.7 Å of both atoms' shortest: Ga–Ni 2.4 per nm² at 2.36–2.41 Å, As–Ni 3.6 per nm² at 2.38–2.61 Å, Ga–Sb 2.4 per nm² at 2.72–2.86 Å, Ga–Er 3.6 per nm² at 2.80–3.37 Å, As–Er 2.4 per nm² at 2.82–2.89 Å, As–Sb 1.2 per nm² at 2.84 Å", "structure": {"cell_A": [[4.421, 6.252, 0.0], [-8.841, 6.252, 0.0], [0.0, 0.0, 60.48]], "symbols": "Er Ni Sb Er Ni Sb Er Ni Sb Er Ni Sb Er Ni Sb Er Ni Sb Er Ni Sb Er Ni Sb Er Ni Sb Er Ni Sb Er Ni Sb Er Ni Sb Er Ni Sb Er Ni Sb Er Ni Sb Er Ni Sb Er Ni Sb Er Ni Sb Er Ni Sb Er Ni Sb Er Ni Sb Er Ni Sb Er Ni Sb Er Ni Sb Er Ni Sb Er Ni Sb Er Ni Sb Er Ni Sb Er Ni Sb Er Ni Sb Ga As Ga As Ga As Ga As Ga As Ga As Ga As Ga As Ga As Ga As Ga As Ga As Ga As Ga As Ga As Ga As Ga As Ga As Ga As Ga As Ga As Ga As Ga As Ga As Ga As Ga As Ga As Ga As Ga As Ga As Ga As Ga As Ga As Ga As Ga As Ga As Ga As Ga As Ga As Ga As Ga As Ga As Ga As Ga As Ga As Ga As Ga As Ga As", "substrate_atoms": 90, "positions_from_the_learned_potential_A": [[-2.21, 9.43, 7.62], [-4.42, 7.75, 7.81], [-2.21, 6.31, 7.56], [-4.42, 6.25, 9.89], [-2.21, 10.91, 9.88], [-4.42, 9.39, 9.86], [-2.21, 9.38, 12.13], [-4.42, 7.81, 12.13], [-2.21, 6.25, 12.13], [-4.42, 12.5, 14.34], [-6.63, 4.69, 14.34], [-4.42, 9.38, 14.34], [-2.21, 9.38, 16.55], [-4.42, 7.81, 16.55], [-2.21, 6.25, 16.55], [-4.42, 6.25, 18.76], [-2.21, 10.94, 18.76], [-4.42, 9.38, 18.76], [-2.21, 9.38, 20.97], [-4.42, 7.81, 20.97], [-2.21, 6.25, 20.97], [-4.43, 6.26, 23.21], [-6.63, 4.7, 23.17], [-4.46, 9.37, 23.23], [-2.2, 9.36, 25.34], [-4.45, 7.78, 25.5], [-2.26, 6.24, 25.49], [-4.42, 6.33, 27.97], [-6.54, 4.69, 27.57], [-4.27, 9.39, 27.57], [2.21, 3.18, 7.62], [-0.0, 1.49, 7.81], [-6.63, 6.31, 7.56], [0.0, 0.0, 9.89], [2.21, 4.66, 9.88], [-0.0, 3.14, 9.86], [-6.63, 9.38, 12.13], [-0.0, 1.56, 12.13], [-6.63, 6.25, 12.13], [0.0, 6.25, 14.34], [2.21, 4.69, 14.34], [-0.0, 3.13, 14.34], [2.21, 3.13, 16.55], [-0.0, 1.56, 16.55], [-6.63, 6.25, 16.55], [0.0, 0.0, 18.76], [2.21, 4.69, 18.76], [0.0, 3.13, 18.76], [-6.63, 9.38, 20.97], [0.0, 1.56, 20.97], [-6.63, 6.25, 20.97], [-8.81, 6.26, 23.21], [2.21, 4.68, 23.21], [0.04, 3.13, 23.22], [2.2, 3.22, 25.61], [0.04, 1.57, 25.46], [-6.6, 6.27, 25.5], [4.34, 6.19, 27.71], [2.15, 4.04, 28.72], [-0.13, 3.06, 27.71], [-2.21, 3.18, 7.62], [-0.0, 7.75, 7.81], [2.21, 6.31, 7.56], [0.0, 6.25, 9.89], [-2.21, 4.66, 9.88], [-4.42, 3.14, 9.86], [-2.21, 3.13, 12.13], [0.0, 7.81, 12.13], [2.21, 6.25, 12.13], [-4.42, 6.25, 14.34], [-2.21, 4.69, 14.34], [0.0, 9.38, 14.34], [-2.21, 3.13, 16.55], [0.0, 7.81, 16.55], [2.21, 6.25, 16.55], [-0.0, 6.25, 18.76], [-2.21, 4.69, 18.76], [-4.42, 3.13, 18.76], [-2.21, 3.13, 20.97], [0.0, 7.81, 20.97], [2.21, 6.25, 20.97], [-0.02, 6.25, 23.2], [-2.21, 4.69, 23.18], [-4.42, 3.12, 23.17], [-2.2, 3.13, 25.37], [-0.01, 7.81, 25.44], [2.22, 6.3, 25.36], [0.04, 6.19, 27.62], [-2.3, 4.67, 27.59], [-4.45, 3.23, 27.56], [-1.24, 9.05, 52.21], [-3.34, 8.19, 52.92], [-4.19, 8.8, 50.69], [0.16, 8.07, 50.54], [-0.91, 8.82, 48.51], [-3.18, 8.08, 48.56], [-4.22, 8.82, 46.48], [0.15, 8.07, 46.48], [-0.91, 8.82, 44.43], [-3.16, 8.07, 44.43], [-4.22, 8.82, 42.38], [0.15, 8.07, 42.38], [-0.91, 8.82, 40.33], [-3.16, 8.07, 40.33], [-4.22, 8.82, 38.28], [0.15, 8.07, 38.28], [-0.91, 8.82, 36.23], [-3.16, 8.07, 36.23], [-4.15, 8.81, 34.15], [0.13, 8.11, 34.13], [-0.78, 8.82, 31.94], [-3.07, 8.1, 32.06], [-4.47, 8.84, 30.24], [0.48, 7.97, 29.91], [3.18, 5.93, 52.21], [1.08, 5.07, 52.92], [0.23, 5.68, 50.69], [-4.26, 11.19, 50.54], [3.51, 5.7, 48.51], [1.24, 4.96, 48.56], [0.2, 5.69, 46.48], [-4.27, 11.2, 46.48], [3.51, 5.69, 44.43], [1.26, 4.95, 44.43], [0.2, 5.69, 42.38], [-4.27, 11.2, 42.38], [3.51, 5.69, 40.33], [1.26, 4.95, 40.33], [0.2, 5.69, 38.28], [-4.27, 11.2, 38.28], [3.51, 5.69, 36.23], [1.26, 4.95, 36.23], [0.04, 5.74, 34.29], [-4.19, 11.19, 34.23], [3.4, 5.79, 32.38], [1.23, 4.86, 32.44], [0.71, 5.29, 30.19], [-4.88, 11.22, 30.23], [-3.45, 5.93, 52.21], [-5.55, 5.07, 52.92], [-6.4, 5.68, 50.69], [-2.05, 4.94, 50.54], [-3.12, 5.7, 48.51], [-5.39, 4.96, 48.56], [-6.43, 5.69, 46.48], [-2.06, 4.95, 46.48], [-3.12, 5.69, 44.43], [-5.37, 4.95, 44.43], [-6.43, 5.69, 42.38], [-2.06, 4.95, 42.38], [-3.12, 5.69, 40.33], [-5.37, 4.95, 40.33], [-6.43, 5.69, 38.28], [-2.06, 4.95, 38.28], [-3.12, 5.69, 36.23], [-5.37, 4.95, 36.23], [-6.34, 5.63, 34.11], [-2.19, 4.98, 34.11], [-3.14, 5.72, 31.94], [-5.45, 4.96, 31.88], [-6.79, 5.51, 29.78], [-1.87, 5.19, 29.88], [0.97, 2.8, 52.21], [-1.13, 1.94, 52.92], [-1.98, 2.55, 50.69], [-6.47, 8.07, 50.54], [1.3, 2.57, 48.51], [-0.97, 1.83, 48.56], [-2.01, 2.57, 46.48], [-6.48, 8.07, 46.48], [1.3, 2.57, 44.43], [-0.95, 1.82, 44.43], [-2.01, 2.57, 42.38], [-6.48, 8.07, 42.38], [1.3, 2.57, 40.33], [-0.95, 1.82, 40.33], [-2.01, 2.57, 38.28], [-6.48, 8.07, 38.28], [1.3, 2.57, 36.23], [-0.95, 1.82, 36.23], [-2.03, 2.61, 34.2], [-6.39, 8.0, 34.23], [1.37, 2.46, 32.23], [-0.94, 1.89, 32.17], [-1.75, 2.76, 30.0], [-6.73, 8.08, 30.01]], "relaxed_positions_A": [[-2.21, 9.43, 7.62], [-4.42, 7.75, 7.81], [-2.21, 6.31, 7.56], [-4.42, 6.25, 9.89], [-2.21, 10.91, 9.88], [-4.42, 9.39, 9.86], [-2.21, 9.38, 12.13], [-4.42, 7.81, 12.13], [-2.21, 6.25, 12.13], [-4.42, 12.5, 14.34], [-6.63, 4.69, 14.34], [-4.42, 9.38, 14.34], [-2.21, 9.38, 16.55], [-4.42, 7.81, 16.55], [-2.21, 6.25, 16.55], [-4.42, 6.25, 18.76], [-2.21, 10.94, 18.76], [-4.42, 9.38, 18.76], [-2.21, 9.38, 20.97], [-4.42, 7.81, 20.97], [-2.21, 6.25, 20.97], [-4.43, 6.26, 23.18], [-6.63, 4.71, 23.15], [-4.46, 9.38, 23.19], [-2.19, 9.37, 25.28], [-4.44, 7.81, 25.42], [-2.26, 6.26, 25.41], [-4.44, 6.33, 27.82], [-6.56, 4.7, 27.49], [-4.26, 9.38, 27.48], [2.21, 3.18, 7.62], [-0.0, 1.49, 7.81], [-6.63, 6.31, 7.56], [0.0, 0.0, 9.89], [2.21, 4.66, 9.88], [-0.0, 3.14, 9.86], [-6.63, 9.38, 12.13], [0.0, 1.56, 12.13], [-6.63, 6.25, 12.13], [0.0, 6.25, 14.34], [2.21, 4.69, 14.34], [0.0, 3.13, 14.34], [2.21, 3.13, 16.55], [0.0, 1.56, 16.55], [-6.63, 6.25, 16.55], [0.0, 0.0, 18.76], [2.21, 4.69, 18.76], [0.0, 3.13, 18.76], [-6.63, 9.38, 20.97], [0.0, 1.56, 20.97], [-6.63, 6.25, 20.97], [-8.82, 6.27, 23.19], [2.22, 4.68, 23.18], [0.04, 3.13, 23.2], [2.21, 3.21, 25.54], [0.05, 1.59, 25.43], [-6.6, 6.27, 25.43], [4.42, 6.2, 27.68], [2.12, 4.06, 28.64], [-0.16, 3.07, 27.64], [-2.21, 3.18, 7.62], [-0.0, 7.75, 7.81], [2.21, 6.31, 7.56], [0.0, 6.25, 9.89], [-2.21, 4.66, 9.88], [-4.42, 3.14, 9.86], [-2.21, 3.13, 12.13], [0.0, 7.81, 12.13], [2.21, 6.25, 12.13], [-4.42, 6.25, 14.34], [-2.21, 4.69, 14.34], [0.0, 9.38, 14.34], [-2.21, 3.13, 16.55], [0.0, 7.81, 16.55], [2.21, 6.25, 16.55], [0.0, 6.25, 18.76], [-2.21, 4.69, 18.76], [-4.42, 3.13, 18.76], [-2.21, 3.13, 20.97], [0.0, 7.81, 20.97], [2.21, 6.25, 20.97], [-0.01, 6.26, 23.18], [-2.2, 4.7, 23.16], [-4.41, 3.13, 23.15], [-2.2, 3.14, 25.32], [-0.01, 7.84, 25.4], [2.23, 6.31, 25.35], [0.03, 6.18, 27.55], [-2.31, 4.72, 27.47], [-4.45, 3.24, 27.47], [-1.26, 9.02, 52.16], [-3.35, 8.16, 52.87], [-4.21, 8.77, 50.64], [0.15, 8.04, 50.5], [-0.93, 8.79, 48.46], [-3.19, 8.05, 48.51], [-4.24, 8.79, 46.44], [0.14, 8.04, 46.44], [-0.92, 8.79, 44.39], [-3.18, 8.04, 44.38], [-4.24, 8.79, 42.33], [0.14, 8.04, 42.33], [-0.92, 8.79, 40.28], [-3.18, 8.04, 40.28], [-4.24, 8.79, 38.23], [0.14, 8.04, 38.23], [-0.92, 8.79, 36.18], [-3.18, 8.04, 36.18], [-4.17, 8.79, 34.1], [0.11, 8.08, 34.08], [-0.78, 8.78, 31.88], [-3.09, 8.07, 32.0], [-4.46, 8.79, 30.13], [0.44, 7.95, 29.81], [3.16, 5.9, 52.16], [1.07, 5.04, 52.87], [0.21, 5.65, 50.64], [-4.27, 11.16, 50.5], [3.49, 5.67, 48.46], [1.23, 4.93, 48.51], [0.19, 5.66, 46.44], [-4.28, 11.17, 46.44], [3.5, 5.66, 44.39], [1.24, 4.92, 44.38], [0.19, 5.66, 42.33], [-4.28, 11.17, 42.33], [3.5, 5.66, 40.28], [1.24, 4.92, 40.28], [0.19, 5.66, 38.23], [-4.28, 11.17, 38.23], [3.5, 5.66, 36.18], [1.24, 4.92, 36.18], [0.02, 5.71, 34.24], [-4.21, 11.17, 34.17], [3.38, 5.74, 32.3], [1.2, 4.82, 32.38], [0.66, 5.28, 30.13], [-4.89, 11.17, 30.14], [-3.47, 5.9, 52.16], [-5.56, 5.04, 52.87], [-6.42, 5.65, 50.64], [-2.06, 4.91, 50.5], [-3.14, 5.67, 48.46], [-5.4, 4.93, 48.51], [-6.45, 5.66, 46.44], [-2.07, 4.92, 46.44], [-3.13, 5.66, 44.39], [-5.39, 4.92, 44.38], [-6.45, 5.66, 42.33], [-2.07, 4.92, 42.33], [-3.13, 5.66, 40.28], [-5.39, 4.92, 40.28], [-6.45, 5.66, 38.23], [-2.07, 4.92, 38.23], [-3.13, 5.66, 36.18], [-5.39, 4.92, 36.18], [-6.34, 5.59, 34.05], [-2.22, 4.96, 34.06], [-3.15, 5.7, 31.87], [-5.46, 4.92, 31.82], [-6.76, 5.48, 29.71], [-1.91, 5.14, 29.78], [0.95, 2.77, 52.16], [-1.14, 1.91, 52.87], [-2.0, 2.52, 50.64], [-6.48, 8.04, 50.5], [1.28, 2.54, 48.46], [-0.98, 1.8, 48.51], [-2.03, 2.54, 46.44], [-6.49, 8.04, 46.44], [1.29, 2.54, 44.39], [-0.97, 1.79, 44.38], [-2.03, 2.54, 42.33], [-6.49, 8.04, 42.33], [1.29, 2.54, 40.28], [-0.97, 1.79, 40.28], [-2.03, 2.54, 38.23], [-6.49, 8.04, 38.23], [1.29, 2.54, 36.18], [-0.97, 1.79, 36.18], [-2.05, 2.59, 34.16], [-6.41, 7.97, 34.17], [1.37, 2.41, 32.15], [-0.96, 1.85, 32.14], [-1.76, 2.71, 29.98], [-6.74, 8.03, 29.92]], "largest_force_eV_per_A": 0.028}, "notes_on_the_results": {"warnings": ["The joined cell has rearranged, moving an atom of Ni in ErNiSb by 1.2 Å, and another search could end elsewhere."]}, "run_times": ["structure search with the learned potential PET-MAD and D3 (186 atoms): 462 s on 16 vCPUs (AMD EPYC).", "r²SCAN+rVV10 potentials and edges of a bulk crystal in our DFT code, 2 runs (2 to 3 atoms): 5 to 9 s each on 16 vCPUs (AMD EPYC, Intel Xeon).", "HSE06 band edges of a bulk crystal in our DFT code (3 atoms): 26 s on 16 vCPUs (AMD EPYC).", "HSE06 band edges of a bulk crystal in our DFT code (2 atoms): 11 s on 16 vCPUs (Intel Xeon).", "r²SCAN+rVV10 relaxation of a slab in our DFT code, 3 runs (90 to 186 atoms): 102 to 1,173 s each on 16 vCPUs (AMD EPYC).", "r²SCAN+rVV10 single point of a slab in our DFT code, 3 runs (90 to 186 atoms): 84 to 569 s each on 16 vCPUs (AMD EPYC, Intel Xeon)."]}